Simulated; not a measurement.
{"formula": "Mg2Ni2Al", "space_group": "C2/c", "property": "plasma frequency and Fermi velocity", "method": {"name": "r²SCAN", "program": "The DFT code and BoltzTraP2 26.3.1", "known_error": "In our tests on 28 metals, its plasma frequencies missed the measured ones by 13% in the median and were mostly too high, most of all in the magnets Fe and FeSn, at 1.7 and 2.6 times the measured."}, "notes": ["BoltzTraP2 interpolated the bands from 2822 irreducible k-points. The sums over the Fermi surface are at 300 K, without spin–orbit coupling. The plasma frequency is Drude's, unscreened. All electrons are taken to have one mean free path λ, which isn't calculated. Correlations that make electrons heavier are left out."], "values": {"plasma_frequency_eV": 3.88, "rms_fermi_velocity_1e5_m_per_s": 5.09, "resistivity_times_mean_free_path_1e-16_ohm_m2": 18.5, "lowest_plasma_frequency_eV": 3.15, "highest_plasma_frequency_eV": 4.92, "resistivity_times_mean_free_path_along_best_axis_1e-16_ohm_m2": 12.8, "resistivity_times_mean_free_path_along_worst_axis_1e-16_ohm_m2": 23.9}, "structure": {"cell": {"a": 8.835, "b": 5.032, "c": 7.043, "beta": 103.99}, "sites": [["Mg", "8f", 0.1509, 0.1404, 0.1492], ["Ni", "8f", 0.1337, 0.359, 0.5021], ["Al", "4e", 0, 0.6394, 0.25]], "relaxed_in": "r²SCAN", "starting_structure": "a guess, made by putting other elements into a known structure and scaling its cell"}, "ground_state": {"method": "r²SCAN", "program": "dft", "energy_above_hull_meV_per_atom": 94, "magnetic_order": "none"}, "notes_on_the_results": {"notes": ["The plasma frequency is 4.92 eV at 3° from c, 3.32 along b and 3.15 at 3° from the normal to the bc plane, with a root mean square of 3.88. On their own k-mesh, these sums have 0.34 states per eV and atom at the Fermi level.", "The resistivity times λ is 12.8 × 10⁻¹⁶ Ω m² at 3° from c, 23.4 at 3° from the normal to the bc plane and 23.9 along b, with a harmonic mean of 18.5."]}, "run_times": {"this_property": ["r²SCAN single point with band energies, 8 runs (10 atoms, 300 k-points): from 7 s (bands at 413 k-points) to 22 s (bands at 140 k-points) on 16 vCPUs, summing to 97 s.", "BoltzTraP2, band interpolation and Boltzmann transport, 4 runs (10 atoms, 6 bands): from 4 s (140 irreducible k-points) to 38 s (2,822 irreducible k-points) on 4 vCPUs (Intel Xeon), summing to 60 s.", "Together these used 30 vCPU-minutes."]}}